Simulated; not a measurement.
{"material": "P6₃mc InN(10-10) on P2₁/c SrBiO₃(011)", "family": "junctions of semiconductors and insulators", "design": {"substrate": "SrBiO3", "film": "InN", "fit": 1}, "method": "One abrupt interface between two stoichiometric slabs in vacuum, at 0 K, with the film strained to the substrate. Each crystal was relaxed beforehand in r²SCAN+rVV10 in VASP. The learned potential PET-MAD ranked its faces and endings, and with D3 chose the arrangement, and but for a ferromagnet set the film's thinning and inner displacements and each slab's far face, which DFT holds as they are. r²SCAN+rVV10 in our DFT code (PAW, 480 eV, dipole correction) relaxed up to 6 Å on each side of the interface, and the same atoms of each slab alone, for up to three pairs of endings. The values are those of the pair with the highest work of separation less what its two cuts cost in the potential. Band edges are those of the unstrained bulk crystals in HSE06, plus any spin–orbit shift from r²SCAN in VASP, lined up by the atoms' potentials in each slab's middle, and followed to the interface along any field there.", "check_against_measurements": {"summary": "The valence offsets were compared with published measurements on 103 pairs, whatever face was measured, and the conduction offsets on 40, many of them derived from measured gaps. They were 0.91 and 0.93 eV off (root mean square). Half of the valence offsets were within 0.38 eV, but 19 missed by over 1 eV, and the worst by 3.9 eV. Sorted afterwards, those with a face that is said to be made neutral by a partly filled plane, or with a warning of a field, did no better than predicting no change, and those with a gap of over 6 eV were about 1.2 eV off. The work and the dipole are unchecked. About a fifth of the library was added after this comparison: most of its magnets, ordered alloys and semimetals, every crystal of over 24 atoms, and those with Pr, Nd or a noble gas.", "properties": {"valence offset": {"bar": "missed, with a mean error in a change of 0.92 eV, against a bar of 0.35 and 1.76 for predicting no change", "least_change_taken_as_resolved": "0.95 eV"}, "conduction offset": {"bar": "missed, with a mean error in a change of 0.70 eV, against a bar of 0.35 and 1.42 for predicting no change", "least_change_taken_as_resolved": "0.95 eV"}}}, "known_limit": "An outer plane is only partly filled on SrBiO₃(011) (which keeps Bi of a plane of Bi₂). Such a face's bare levels may be far from a real surface's, and so may the line-up where the crystals hardly bond. The comparison with measurements didn't count these among its partly filled polar planes.", "warnings": ["Spin–orbit coupling may close or invert SrBiO₃'s gap, which these edges don't allow for, so they may be out by a few tenths of an eV.", "Nothing tests whether the two crystals would react, or whether this interface could be grown. Other faces, endings or oxygen contents can give very different values."], "caution": "Some of these results are doubtful; see the notes after them.", "substrate": {"formula": "SrBiO3", "space_group": "P2_1/c", "lattice_lengths_A": [5.937, 6.121, 10.35], "face": "(011)", "cells_in_the_ending": 1, "outer_planes_before_relaxing": "Bi, SrO at 0.9 Å, O₃ at 1.2 Å, SrO₂ at 1.6 Å", "hse06_gap_eV": 1.09, "spin_orbit_coupling_included": true, "bare_ionisation_energy_eV": 4.19, "bare_electron_affinity_eV": 3.1}, "film": {"formula": "InN", "space_group": "P6_3mc", "lattice_lengths_A": [3.54, 3.54, 5.723], "face": "(10-10)", "cells_in_the_ending": 1, "outer_planes_before_relaxing": "InN, InN at 1.0 Å", "hse06_gap_eV": 0.68, "spin_orbit_coupling_included": true, "bare_ionisation_energy_eV": 5.94, "bare_electron_affinity_eV": 5.26}, "fit": "3 cells of InN(10-10) on 1 of SrBiO₃(011), with [0001] along [100], in 62.1 Å² and 196 atoms; the film is strained by +3.7% and −1.6% in the plane and −0.6% along its normal", "values": {"valence_offset_eV": -0.16, "conduction_offset_eV": -0.56, "work_of_separation_J_per_m2": 1.26, "shortest_distance_across_A": 2.14, "interface_dipole_eV": 1.59, "alignment": "staggered (type II), with the lower conduction edge in InN and the higher valence edge in SrBiO₃"}, "standard_errors": {"valence_offset_eV": 0.2, "conduction_offset_eV": 0.2}, "definitions": {"valence_offset_eV": "The film's valence edge less the substrate's.", "conduction_offset_eV": "The film's conduction edge less the substrate's.", "work_of_separation_J_per_m2": "The energy to part the interface into two relaxed slabs, with the film still strained.", "shortest_distance_across_A": "The shortest distance between an atom of the substrate and one of the film.", "interface_dipole_eV": "How far joining raises the film's levels against the substrate's, from where a common vacuum level puts them.", "standard_errors": "Rough allowances for tied endings, a field in a slab or charge in r²SCAN's bands. They aren't statistical, and leave out the method's own error."}, "search": ["the learned potential PET-MAD, with D3's dispersion, relaxed 32 placings, and has a work of separation of 1.22 J/m² for this one", "SrBiO₃ ends, before relaxing and in one cell of its face, in Bi, SrO at 0.9 Å, O₃ at 1.2 Å, SrO₂ at 1.6 Å", "InN ends, before relaxing and in one cell of its face, in InN, InN at 1.0 Å"], "other_endings": [], "bonding": "shortest distance across 2.14 Å (In–O, the film's atom first); contacts within 1.17 times their covalent radii and 0.7 Å of both atoms' shortest: In–O 4.8 per nm² at 2.14–2.27 Å, N–Bi 1.6 per nm² at 2.20 Å, N–Sr 3.2 per nm² at 2.66–2.83 Å", "structure": {"cell_A": [[5.937, 0.0, 0.0], [-0.0, 10.457, 0.0], [0.0, 0.0, 61.44]], "symbols": "Bi O Sr O O O Sr O O Bi Bi O O Sr O O O Sr O Bi Bi O Sr O O O Sr O O Bi Bi O O Sr O O O Sr O Bi Bi O Sr O O O Sr O O Bi Bi O O Sr O O O Sr O Bi Bi O Sr O O O Sr O O Bi Bi O O Sr O O O Sr O Bi Bi O Sr O O O Sr O O Bi Bi O O Sr O O O Sr O Bi In N In N In N In N In N In N In N In N In N In N In N In N In N In N In N In N In N In N In N In N In N In N In N In N In N In N In N In N In N In N In N In N In N In N In N In N In N In N In N In N In N In N In N In N In N In N In N In N", "substrate_atoms": 100, "positions_from_the_learned_potential_A": [[2.87, 5.61, 6.7], [4.18, 4.19, 7.4], [3.03, 1.82, 7.74], [3.54, 7.27, 7.7], [1.29, 9.56, 7.93], [4.26, 10.22, 7.93], [5.91, 7.58, 8.18], [0.68, 2.35, 7.93], [1.33, 5.38, 8.08], [2.96, 9.07, 8.97], [5.84, 3.9, 8.96], [4.31, 2.64, 9.7], [5.21, 5.64, 9.89], [5.9, 0.49, 9.69], [1.85, 7.75, 10.2], [4.66, 8.67, 10.21], [2.43, 0.22, 10.31], [2.8, 5.45, 10.46], [1.18, 3.47, 10.59], [3.0, 2.06, 11.46], [5.91, 7.31, 11.51], [4.83, 0.92, 12.22], [3.05, 9.22, 12.44], [3.58, 4.03, 12.54], [1.25, 5.85, 12.72], [4.08, 6.94, 12.79], [0.08, 3.62, 12.94], [0.62, 8.96, 12.95], [1.72, 1.33, 13.24], [2.97, 5.52, 13.93], [0.0, 0.29, 13.93], [4.22, 9.71, 14.62], [5.32, 2.08, 14.9], [5.86, 7.41, 14.91], [1.86, 4.09, 15.07], [4.69, 5.19, 15.13], [2.35, 7.01, 15.32], [2.89, 1.82, 15.42], [1.11, 10.12, 15.64], [2.97, 8.96, 16.41], [0.0, 3.73, 16.41], [4.83, 7.8, 17.18], [3.05, 5.63, 17.4], [3.58, 0.45, 17.5], [1.25, 2.27, 17.69], [4.08, 3.36, 17.76], [0.08, 0.04, 17.91], [0.62, 5.38, 17.92], [1.72, 8.2, 18.2], [2.97, 1.94, 18.89], [-0.0, 7.16, 18.89], [4.22, 6.13, 19.59], [5.32, 8.95, 19.87], [5.86, 3.83, 19.88], [1.86, 0.51, 20.03], [4.69, 1.61, 20.1], [2.35, 3.42, 20.28], [2.89, 8.7, 20.38], [1.11, 6.53, 20.6], [2.97, 5.37, 21.37], [0.0, 0.15, 21.37], [4.83, 4.21, 22.14], [3.05, 2.05, 22.37], [3.58, 7.32, 22.47], [1.25, 9.14, 22.65], [4.08, 10.24, 22.72], [0.08, 6.92, 22.87], [0.62, 1.8, 22.88], [1.72, 4.62, 23.16], [2.97, 8.81, 23.86], [-0.0, 3.58, 23.86], [4.22, 2.54, 24.55], [5.32, 5.37, 24.83], [5.86, 0.25, 24.84], [1.86, 7.39, 24.99], [4.69, 8.48, 25.06], [2.35, 10.3, 25.24], [2.89, 5.11, 25.34], [1.11, 2.95, 25.56], [2.95, 1.8, 26.29], [0.02, 7.03, 26.41], [4.94, 0.78, 27.12], [3.07, 8.94, 27.34], [3.42, 3.75, 27.45], [1.24, 5.49, 27.6], [3.94, 6.69, 27.8], [5.82, 3.39, 27.58], [0.67, 8.67, 27.86], [1.81, 0.96, 28.02], [2.86, 5.22, 28.91], [0.12, 0.04, 28.79], [4.35, 9.55, 29.39], [5.43, 2.01, 29.64], [5.54, 7.39, 29.95], [2.34, 3.59, 30.26], [4.87, 5.0, 29.63], [1.92, 6.51, 30.31], [3.19, 1.18, 30.04], [1.27, 10.06, 30.52], [5.77, 3.65, 30.92], [5.25, 10.43, 54.46], [1.33, 10.42, 54.74], [2.08, 8.68, 53.84], [4.27, 8.68, 53.76], [5.08, 1.71, 51.66], [1.32, 1.71, 51.74], [2.07, 10.43, 50.72], [4.28, 10.43, 50.71], [5.06, 10.43, 48.68], [1.32, 10.43, 48.68], [2.09, 8.68, 47.66], [4.29, 8.69, 47.66], [5.06, 1.71, 45.63], [1.32, 1.71, 45.64], [2.09, 10.43, 44.61], [4.29, 10.43, 44.61], [5.06, 10.43, 42.59], [1.32, 10.43, 42.59], [2.09, 8.68, 41.56], [4.29, 8.69, 41.56], [5.06, 1.71, 39.54], [1.32, 1.71, 39.54], [2.09, 10.43, 38.52], [4.29, 10.43, 38.51], [5.05, 10.41, 36.49], [1.32, 10.41, 36.47], [2.1, 8.66, 35.44], [4.29, 8.69, 35.44], [5.03, 1.61, 33.52], [1.31, 1.75, 33.39], [1.98, 10.31, 32.55], [4.11, 0.04, 32.47], [5.25, 3.46, 54.46], [1.33, 3.45, 54.74], [2.08, 1.71, 53.84], [4.27, 1.71, 53.76], [5.08, 5.2, 51.66], [1.32, 5.2, 51.74], [2.07, 3.45, 50.72], [4.28, 3.46, 50.71], [5.06, 3.46, 48.68], [1.32, 3.46, 48.68], [2.09, 1.71, 47.66], [4.29, 1.72, 47.66], [5.06, 5.2, 45.63], [1.32, 5.2, 45.64], [2.09, 3.46, 44.61], [4.29, 3.46, 44.61], [5.06, 3.46, 42.59], [1.32, 3.46, 42.59], [2.09, 1.71, 41.56], [4.29, 1.72, 41.56], [5.06, 5.2, 39.54], [1.32, 5.2, 39.54], [2.09, 3.46, 38.52], [4.29, 3.46, 38.51], [5.08, 3.46, 36.5], [1.34, 3.46, 36.48], [2.1, 1.71, 35.46], [4.28, 1.72, 35.54], [5.15, 5.36, 33.56], [1.41, 5.22, 33.44], [2.32, 3.51, 32.54], [4.4, 3.48, 32.65], [5.25, 6.94, 54.46], [1.33, 6.94, 54.74], [2.08, 5.2, 53.84], [4.27, 5.2, 53.76], [5.08, 8.68, 51.66], [1.32, 8.68, 51.74], [2.07, 6.94, 50.72], [4.28, 6.94, 50.71], [5.06, 6.94, 48.68], [1.32, 6.94, 48.68], [2.09, 5.2, 47.66], [4.29, 5.2, 47.66], [5.06, 8.69, 45.63], [1.32, 8.69, 45.64], [2.09, 6.94, 44.61], [4.29, 6.94, 44.61], [5.06, 6.94, 42.59], [1.32, 6.94, 42.59], [2.09, 5.2, 41.56], [4.29, 5.2, 41.56], [5.06, 8.69, 39.54], [1.32, 8.69, 39.54], [2.09, 6.94, 38.52], [4.29, 6.94, 38.51], [5.07, 6.99, 36.5], [1.32, 6.94, 36.5], [2.13, 5.21, 35.5], [4.32, 5.22, 35.53], [4.99, 8.74, 33.33], [1.27, 8.53, 33.42], [2.31, 6.9, 32.36], [4.44, 6.94, 32.36]], "relaxed_positions_A": [[2.87, 5.61, 6.7], [4.18, 4.19, 7.4], [3.03, 1.82, 7.74], [3.54, 7.27, 7.7], [1.29, 9.56, 7.93], [4.26, 10.22, 7.93], [5.91, 7.58, 8.18], [0.68, 2.35, 7.93], [1.33, 5.38, 8.08], [2.96, 9.07, 8.97], [5.84, 3.9, 8.96], [4.31, 2.64, 9.7], [5.21, 5.64, 9.89], [5.9, 0.49, 9.69], [1.85, 7.75, 10.2], [4.66, 8.67, 10.21], [2.43, 0.22, 10.31], [2.8, 5.45, 10.46], [1.18, 3.47, 10.59], [3.0, 2.06, 11.46], [5.91, 7.31, 11.51], [4.83, 0.92, 12.22], [3.05, 9.22, 12.44], [3.58, 4.03, 12.54], [1.25, 5.85, 12.72], [4.08, 6.94, 12.79], [0.08, 3.62, 12.94], [0.62, 8.96, 12.95], [1.72, 1.33, 13.24], [2.97, 5.52, 13.93], [0.0, 0.29, 13.93], [4.22, 9.71, 14.62], [5.32, 2.08, 14.9], [5.86, 7.41, 14.91], [1.86, 4.09, 15.07], [4.69, 5.19, 15.13], [2.35, 7.01, 15.32], [2.89, 1.82, 15.42], [1.11, 10.12, 15.64], [2.97, 8.96, 16.41], [0.0, 3.73, 16.41], [4.83, 7.8, 17.18], [3.05, 5.63, 17.4], [3.58, 0.45, 17.5], [1.25, 2.27, 17.69], [4.08, 3.36, 17.76], [0.08, 0.04, 17.91], [0.62, 5.38, 17.92], [1.72, 8.2, 18.2], [2.97, 1.94, 18.89], [0.0, 7.16, 18.89], [4.22, 6.13, 19.59], [5.32, 8.95, 19.87], [5.86, 3.83, 19.88], [1.86, 0.51, 20.03], [4.69, 1.61, 20.1], [2.35, 3.42, 20.28], [2.89, 8.7, 20.38], [1.11, 6.53, 20.6], [2.97, 5.37, 21.37], [0.0, 0.15, 21.37], [4.83, 4.21, 22.14], [3.05, 2.05, 22.37], [3.58, 7.32, 22.47], [1.25, 9.14, 22.65], [4.08, 10.24, 22.72], [0.08, 6.92, 22.87], [0.62, 1.8, 22.88], [1.72, 4.62, 23.16], [2.97, 8.81, 23.86], [0.0, 3.58, 23.86], [4.22, 2.54, 24.55], [5.32, 5.37, 24.83], [5.86, 0.25, 24.84], [1.86, 7.39, 24.99], [4.69, 8.48, 25.06], [2.35, 10.3, 25.24], [2.89, 5.11, 25.34], [1.11, 2.95, 25.56], [2.96, 1.8, 26.3], [0.01, 7.03, 26.42], [4.92, 0.79, 27.11], [3.06, 8.94, 27.34], [3.41, 3.74, 27.45], [1.23, 5.48, 27.57], [3.95, 6.69, 27.77], [5.82, 3.39, 27.58], [0.66, 8.66, 27.84], [1.8, 0.96, 28.01], [2.85, 5.21, 28.91], [0.11, 0.04, 28.8], [4.34, 9.55, 29.38], [5.42, 2.02, 29.63], [5.52, 7.39, 29.96], [2.36, 3.58, 30.27], [4.87, 4.99, 29.61], [1.92, 6.51, 30.3], [3.18, 1.18, 30.03], [1.27, 10.06, 30.52], [5.76, 3.66, 30.91], [5.27, 10.43, 54.45], [1.34, 10.42, 54.74], [2.09, 8.68, 53.84], [4.28, 8.68, 53.76], [5.09, 1.71, 51.66], [1.34, 1.71, 51.73], [2.09, 10.42, 50.72], [4.29, 10.43, 50.7], [5.07, 10.43, 48.68], [1.33, 10.43, 48.68], [2.1, 8.68, 47.66], [4.3, 8.69, 47.65], [5.07, 1.71, 45.63], [1.33, 1.71, 45.63], [2.1, 10.43, 44.61], [4.3, 10.43, 44.61], [5.07, 10.43, 42.58], [1.33, 10.43, 42.58], [2.1, 8.68, 41.56], [4.3, 8.69, 41.56], [5.07, 1.71, 39.54], [1.33, 1.71, 39.54], [2.1, 10.43, 38.51], [4.3, 10.43, 38.51], [5.06, 10.41, 36.49], [1.33, 10.41, 36.46], [2.1, 8.65, 35.45], [4.3, 8.68, 35.44], [5.05, 1.61, 33.51], [1.32, 1.75, 33.37], [2.0, 10.3, 32.55], [4.12, 0.04, 32.45], [5.27, 3.45, 54.45], [1.34, 3.45, 54.74], [2.09, 1.71, 53.84], [4.28, 1.71, 53.76], [5.09, 5.2, 51.66], [1.34, 5.2, 51.73], [2.09, 3.45, 50.72], [4.29, 3.45, 50.7], [5.07, 3.46, 48.68], [1.33, 3.46, 48.68], [2.1, 1.71, 47.66], [4.3, 1.71, 47.65], [5.07, 5.2, 45.63], [1.33, 5.2, 45.63], [2.1, 3.45, 44.61], [4.3, 3.46, 44.61], [5.07, 3.46, 42.58], [1.33, 3.46, 42.58], [2.1, 1.71, 41.56], [4.3, 1.71, 41.56], [5.07, 5.2, 39.54], [1.33, 5.2, 39.54], [2.1, 3.45, 38.51], [4.3, 3.46, 38.51], [5.09, 3.46, 36.5], [1.35, 3.45, 36.48], [2.11, 1.7, 35.45], [4.29, 1.72, 35.53], [5.16, 5.35, 33.56], [1.42, 5.21, 33.44], [2.33, 3.51, 32.54], [4.41, 3.48, 32.64], [5.27, 6.94, 54.45], [1.34, 6.94, 54.74], [2.09, 5.19, 53.84], [4.28, 5.2, 53.76], [5.09, 8.68, 51.66], [1.34, 8.68, 51.73], [2.09, 6.94, 50.72], [4.29, 6.94, 50.7], [5.07, 6.94, 48.68], [1.33, 6.94, 48.68], [2.1, 5.2, 47.66], [4.3, 5.2, 47.65], [5.07, 8.68, 45.63], [1.33, 8.68, 45.63], [2.1, 6.94, 44.61], [4.3, 6.94, 44.61], [5.07, 6.94, 42.58], [1.33, 6.94, 42.58], [2.1, 5.2, 41.56], [4.3, 5.2, 41.56], [5.07, 8.68, 39.54], [1.33, 8.68, 39.54], [2.1, 6.94, 38.51], [4.3, 6.94, 38.51], [5.08, 6.98, 36.5], [1.33, 6.93, 36.5], [2.14, 5.21, 35.49], [4.33, 5.22, 35.52], [5.0, 8.74, 33.34], [1.28, 8.52, 33.42], [2.32, 6.89, 32.37], [4.44, 6.94, 32.35]], "largest_force_eV_per_A": 0.061}, "notes_on_the_results": {"warnings": ["r²SCAN all but closes InN's gap, so its edges are less sure.", "In r²SCAN's narrower gaps the two crystals' bands overlap, so charge that passes between them may make the offsets too small."]}, "run_times": ["structure search with the learned potential PET-MAD and D3 (196 atoms): 433 s on 16 vCPUs (AMD EPYC).", "r²SCAN+rVV10 potentials and edges of a bulk crystal in our DFT code, 2 runs (4 to 20 atoms): 4 to 9 s each on 16 vCPUs (AMD EPYC).", "HSE06 band edges of a bulk crystal in our DFT code (20 atoms): 9 s on 60 vCPUs (AMD EPYC).", "HSE06 band edges of a bulk crystal in our DFT code (4 atoms): 6 s on 16 vCPUs (AMD EPYC).", "r²SCAN+rVV10 relaxation of a slab in our DFT code, 3 runs (96 to 196 atoms): 102 to 777 s each on 16 vCPUs (AMD EPYC).", "r²SCAN+rVV10 single point of a slab in our DFT code, 3 runs (96 to 196 atoms): 54 to 171 s each on 16 vCPUs (AMD EPYC, Intel Xeon)."]}